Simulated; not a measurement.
{"formula": "Zr2MnIr", "space_group": "P4/mmm", "property": "magnetic ground state among collinear orders", "method": {"name": "r²SCAN", "program": "dft", "known_error": "On metals of V to Ni other than oxides and halides in our tests, it told rightly whether a magnet has a net moment or is an antiferromagnet in 82 of 96, made strong magnets' net moments 14% too large on average, and gave moments to 13 of 22 that have no magnetic order. Its competing phases and elements may have used any of our builds. Put on one zero, their energies agreed within 0.13 meV per atom in nine of ten, but about one magnetic run in fifty ended in another state."}, "notes": ["The moments are spins alone, and a site's is that within a sphere whose radius is about 0.4 of its atom's shortest bond.", "The values with spin–orbit coupling rest on a further run, with no atom moved and the spins started along c. All the others leave it out.", "Plain r²SCAN's moments in the antiferromagnetic metals that we tested were about right where the measured ones are large, but 1 to 2 μB too high where those are about 2 μB or less. Plain r²SCAN also gives moments, small or large, to many metals that have no magnetic order."], "caution": "Some of these results are doubtful; see the notes after them.", "values": {"magnetic_order": "antiferromagnetic", "kind_of_order_is_decided_in_this_method": true, "net_moment_μB_per_formula_unit": 0.0, "site_moments_μB": {"Zr": [0.44, -0.44], "Mn": [3.44, -3.44]}, "with_spin_orbit": {"sizes_of_spin_moments_μB": {"Zr": 0.42, "Mn": 3.46}}, "without_it_on_the_same_k_points": {"sizes_of_spin_moments_μB": {"Zr": 0.42, "Mn": 3.47}}, "list_of_orders": [{"order": "parallel spins", "energy_meV_per_magnetic_atom": 0}, {"order": "the ground state's order (spins opposed in none of the Mn–Mn pairs at 3.27 Å and all at 6.75 Å)", "energy_meV_per_magnetic_atom": 36}, {"order": "spins opposed in half of the Mn–Mn pairs at 3.27 Å and none at 6.75 Å", "energy_meV_per_magnetic_atom": 240}, {"order": "spins opposed in all of the Mn–Mn pairs at 3.27 Å and none at 6.75 Å", "energy_meV_per_magnetic_atom": 434}]}, "structure": {"cell": {"a": 3.197, "c": 7.104}, "sites": [["Zr", "2g", 0, 0, 0.2566], ["Mn", "1c", 0.5, 0.5, 0], ["Ir", "1d", 0.5, 0.5, 0.5]], "relaxed_in": "r²SCAN", "starting_structure": "a guess, made by putting other elements into a known structure and scaling its cell"}, "ground_state": {"method": "r²SCAN", "program": "dft", "energy_above_hull_meV_per_atom": 131}, "notes_on_the_results": {"notes": ["By their coarse meshes of k-points, the list's energies can be several meV off.", "Spins are parallel out to 6.39 Å, and opposed in all of the Mn–Mn pairs at 7.10 Å and in none at 7.15 Å. The spins form alternating (001) layers, 7.1 Å apart.", "This is the lowest state found from 16 collinear starts. The list's distances and energies, per Mn, are from rougher runs with fewer k-points, on one structure from earlier in the search, far from the final one. With the two compared states relaxed and with the full k-points, this state lies 4.1 meV per Mn below parallel spins. The list leaves out further states, from +492 up.", "This order ends lower than in the list, after a relaxation that strains the crystal by up to 5.1%."]}}